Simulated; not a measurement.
{"series": "Adsorption of the compounds MMe3 on bare monoclinic WO₃(001)", "what_changes": "the central atom M", "about": "These values are gathered from the members' own records, and the series may have further members that aren't given here. A pair of members is compared in the methods that have both. The methods disagree on it if two put it in opposite orders, each by more than any stated margin, and it's otherwise too close to tell if one is within that margin. Signs are counted likewise. A percentage is null where the mean size is within the margin. Agreement between methods doesn't show that they're right.", "quantities": [{"quantity": "adsorption energy, in eV", "methods_and_checks": ["Plane-wave PAW DFT, with one adsorbate in a periodic slab's cell. A learned potential proposed the poses, r²SCAN+rVV10 relaxed the best, and the other functionals took its lowest structure, which they relaxed again on metals and left as it was elsewhere, so another form may be lower in them. Each value is for the lowest structure found in which the adsorbate stays whole, counted from the clean slab and the free adsorbate, and is negative for binding. A member that reacted in every start, or in effect in its lowest structure, is missing. Reactions weren't searched for and no barrier was calculated, so a member with no remark on a lower product may be only metastable too. Members can also differ in their cell, as each one's coverage shows, and unlike surfaces in their slab's thickness and in how fully they're ended."], "members": [{"member": "AlMe3", "note": "0.9 per nm²; Al bonded to the surface's O at 1.92 Å; counted from the monomer, though its vapour can be largely dimers; the search also met a lower product of a reaction, at -2.56 eV in r²SCAN+rVV10; that product may have a partly filled band, so its energy may depend more than usual on the coverage; its class is unchecked against measurements; its own record has a doubt", "r²SCAN+rVV10": -1.28, "rev-vdW-DF2": -1.02, "RPBE-D3": -0.87, "HSE06-D3": -1.09}, {"member": "GaMe3", "note": "0.9 per nm²; Ga bonded to the surface's O at 2.19 Å; the search also met a lower product of a reaction, at -1.79 eV in r²SCAN+rVV10; that product may have a partly filled band, so its energy may depend more than usual on the coverage; its class is unchecked against measurements; its own record has a doubt", "r²SCAN+rVV10": -0.91, "rev-vdW-DF2": -0.68, "RPBE-D3": -0.61, "HSE06-D3": -0.82, "ωB97M-V": -0.8}, {"member": "InMe3", "note": "0.9 per nm²; C bonded to the surface's W at 2.30 Å, with 1 In–C bond much stretched; the search also met a lower product of a reaction, at -2.29 eV in r²SCAN+rVV10; that product may have a partly filled band, so its energy may depend more than usual on the coverage; its class is unchecked against measurements; its own record has a doubt", "r²SCAN+rVV10": -1.09, "rev-vdW-DF2": -0.78, "RPBE-D3": -0.42, "HSE06-D3": -0.79, "ωB97M-V": -0.95}], "agreement": {"margin": 0.05, "all methods": {"on_each_member's_sign": {"agree": 3, "disagree": 0}, "on_each_pair's_order": {"agree": 2, "disagree": 1}}, "rev-vdW-DF2 against r²SCAN+rVV10": {"on_each_member's_sign": {"agree": 3, "disagree": 0}, "on_each_pair's_order": {"agree": 3, "disagree": 0}, "mean_difference": 0.267, "mean_absolute_difference_as_percent_of_the_mean_size": 24.4, "mean_absolute_difference_in_changes_between_members_as_percent_of_their_mean_size": 21.6}, "RPBE-D3 against r²SCAN+rVV10": {"on_each_member's_sign": {"agree": 3, "disagree": 0}, "on_each_pair's_order": {"agree": 2, "disagree": 1}, "mean_difference": 0.46, "mean_absolute_difference_as_percent_of_the_mean_size": 42.1, "mean_absolute_difference_in_changes_between_members_as_percent_of_their_mean_size": 100.0}, "HSE06-D3 against r²SCAN+rVV10": {"on_each_member's_sign": {"agree": 3, "disagree": 0}, "on_each_pair's_order": {"agree": 2, "disagree": 0, "too_close_to_tell": 1}, "mean_difference": 0.193, "mean_absolute_difference_as_percent_of_the_mean_size": 17.7, "mean_absolute_difference_in_changes_between_members_as_percent_of_their_mean_size": 56.8}, "ωB97M-V against r²SCAN+rVV10": {"on_each_member's_sign": {"agree": 2, "disagree": 0}, "on_each_pair's_order": {"agree": 1, "disagree": 0}, "mean_difference": 0.125, "mean_absolute_difference_as_percent_of_the_mean_size": 12.5, "mean_absolute_difference_in_changes_between_members_as_percent_of_their_mean_size": 16.7}}}]}